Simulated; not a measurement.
{"material": "P-3m1 CaZn₂As₂(10-11) on P4mm BaTiO₃(100)", "family": "junctions of semiconductors and insulators", "design": {"substrate": "BaTiO3", "film": "CaZn2As2", "fit": 1}, "method": "One abrupt interface between two stoichiometric slabs in vacuum, at 0 K, with the film strained to the substrate. Indices are on the axes of each space group's standard setting. Each crystal was relaxed beforehand in r²SCAN+rVV10 in VASP. The learned potential PET-MAD ranked its faces and endings, and with D3 chose the arrangement, and but for magnetic metals and some other magnets set the film's thinning and inner displacements and each slab's far face, which DFT holds as they are. r²SCAN+rVV10 in our DFT code (PAW, 480 eV, dipole correction) relaxed up to 6 Å on each side of the interface, and the same atoms of each slab alone, for up to three pairs of endings. The values are those of the pair with the highest work of separation less the cost of its two cuts, which is the potential's less what the bare slabs gain in DFT. Band edges are those of the unstrained bulk crystals in HSE06, plus any spin–orbit shift from r²SCAN in VASP, lined up by the atoms' potentials in each slab's middle, and followed to the interface along any field there.", "check_against_measurements": {"summary": "The valence offsets were compared with published measurements on 103 pairs, whatever face was measured, and the conduction offsets on 40, many of them derived from measured gaps. They were 0.91 and 0.93 eV off (root mean square). Half of the valence offsets were within 0.38 eV, but 19 missed by over 1 eV, and the worst by 3.9 eV. Sorted afterwards, those with a face that is said to be made neutral by a partly filled plane, or with a warning of a field, did no better than predicting no change, and those with a gap of over 6 eV were about 1.2 eV off. The work and the dipole are unchecked. About a fifth of the library was added after this comparison: most of its magnets, ordered alloys and semimetals, every crystal of over 24 atoms, and those with Pr, Nd or a noble gas.", "properties": {"valence offset": {"bar": "missed, with a mean error in a change of 0.92 eV, against a bar of 0.35 and 1.76 for predicting no change", "least_change_taken_as_resolved": "0.95 eV"}, "conduction offset": {"bar": "missed, with a mean error in a change of 0.70 eV, against a bar of 0.35 and 1.42 for predicting no change", "least_change_taken_as_resolved": "0.95 eV"}}}, "warnings": ["Nothing tests how far the two crystals would react in time, or whether this interface could be grown. Other faces, endings or oxygen contents can give very different values."], "caution": "Some of these results are doubtful; see the notes after them.", "substrate": {"formula": "BaTiO3", "space_group": "P4mm", "lattice_lengths_A": [3.976, 3.976, 4.038], "face": "(100)", "cells_in_the_ending": 1, "outer_planes_before_relaxing": "TiO₂, BaO at 2.0 Å", "on_the_relaxed_bare_face": "each element's outermost atom lies at a depth of 0.0 Å for O, 0.1 Å for Ti and 1.9 Å for Ba", "hse06_gap_eV": 3.28, "r2scan_rvv10_gap_without_spin_orbit_coupling_eV": 2.21, "spin_orbit_coupling_included": true, "bare_ionisation_energy_eV": 7.45, "bare_electron_affinity_eV": 4.17}, "film": {"formula": "CaZn2As2", "space_group": "P-3m1", "lattice_lengths_A": [4.134, 4.134, 6.963], "face": "(10-11)", "cells_in_the_ending": 1, "outer_planes_before_relaxing": "Zn, CaAs at 0.8 Å, As at 1.2 Å, Zn at 1.9 Å", "on_the_relaxed_bare_face": "each element's outermost atom lies at a depth of 0.0 Å for Zn, 0.1 Å for As and 0.4 Å for Ca", "note": "The lattice lengths are the unstrained crystal's, and the bare levels the strained film's.", "hse06_gap_eV": 1.21, "r2scan_rvv10_gap_without_spin_orbit_coupling_eV": 0.89, "spin_orbit_coupling_included": true, "bare_ionisation_energy_eV": 4.03, "bare_electron_affinity_eV": 2.82}, "fit": "2 cells of CaZn₂As₂(10-11) on 4 of BaTiO₃(100), with [1-210] along [001], in 64.2 Å² and 170 atoms; the film is strained by +1.6% and −2.3% in the plane and +0.2% along its normal", "values": {"valence_offset_eV": 3.42, "conduction_offset_eV": 1.35, "work_of_separation_J_per_m2": 1.2, "shortest_distance_across_A": 2.29, "interface_dipole_eV": 0.0, "alignment": "a broken gap (type III), with the lower conduction edge in BaTiO₃ and the higher valence edge in CaZn₂As₂"}, "standard_errors": {"valence_offset_eV": 0.2, "conduction_offset_eV": 0.2, "interface_dipole_eV": 0.2}, "definitions": {"valence_offset_eV": "The film's valence edge less the substrate's.", "conduction_offset_eV": "The film's conduction edge less the substrate's.", "work_of_separation_J_per_m2": "The energy to part the interface into two relaxed slabs, with the film still strained.", "shortest_distance_across_A": "The shortest distance between an atom of the substrate and one of the film.", "interface_dipole_eV": "How far joining raises the film's levels against the substrate's, from where a common vacuum level puts them.", "standard_errors": "Rough allowances for tied endings, a field in a slab, charge in r²SCAN's bands or a semimetal's gap on the k-mesh. They aren't statistical, and leave out the method's own error."}, "search": ["the learned potential PET-MAD, with D3's dispersion, relaxed 32 placings of 2 pairs of endings, and has a work of separation of 1.36 J/m² for this one", "BaTiO₃ ends, before relaxing and in one cell of its face, in TiO₂, BaO at 2.0 Å", "CaZn₂As₂ ends, before relaxing and in one cell of its face, in Zn, CaAs at 0.8 Å, As at 1.2 Å, Zn at 1.9 Å"], "other_endings": ["in the same DFT with BaTiO₃ ending in BaO, TiO₂ at 2.0 Å, which ranks 0.45 J/m² behind: valence offset +2.42 eV, conduction offset +0.35 eV, dipole +2.63 eV and work of separation 0.75 J/m², with a bare ionisation energy of 3.83 eV for BaTiO₃ and Zn–O nearest across (its joined cell's furthest atom, of Zn, moved 0.82 Å)"], "bonding": "shortest distance across 2.29 Å (Zn–O, the film's atom first); contacts within 1.17 times their covalent radii and 0.7 Å of both atoms' shortest: Ca–O 12.5 per nm² at 2.35–2.63 Å, As–Ti 6.2 per nm² at 2.80–2.85 Å, Zn–Ti 1.6 per nm² at 3.02 Å, Ca–Ti 1.6 per nm² at 3.12 Å", "structure": {"cell_A": [[0.0, 4.038, 0.0], [-15.905, 0.0, 0.0], [0.0, 0.0, 53.76]], "symbols": "Ba O Ti O O Ba O Ti O O Ba O Ti O O Ba O Ti O O Ba O Ti O O Ba O Ti O O Ba O Ti O O Ba O Ti O O Ba O Ti O O Ba O Ti O O Ba O Ti O O Ba O Ti O O Ba O Ti O O Ba O Ti O O Ba O Ti O O Ba O Ti O O Ba O Ti O O Ba O Ti O O Ba O Ti O O Ba O Ti O O Zn As Ca As Zn Zn As Ca As Zn Zn As Ca As Zn Zn As Ca As Zn Zn As Ca As Zn Zn As Ca As Zn Zn As Ca As Zn Zn As Ca As Zn Zn As Ca As Zn Zn As Ca As Zn Zn As Ca As Zn Zn As Ca As Zn Zn As Ca As Zn Zn As Ca As Zn", "substrate_atoms": 100, "positions_from_the_learned_potential_A": [[-11.92, 0.02, 6.92], [-9.95, 1.97, 6.88], [-9.92, 2.07, 8.77], [-9.94, 3.97, 8.78], [-11.94, 1.98, 8.79], [-11.92, 0.01, 10.83], [-9.94, 1.97, 10.82], [-9.94, 2.09, 12.79], [-9.94, 3.95, 12.79], [-11.93, 1.97, 12.79], [-11.93, 0.01, 14.78], [-9.94, 1.97, 14.78], [-9.94, 2.09, 16.76], [-9.94, 3.95, 16.76], [-11.93, 1.97, 16.76], [-11.93, 0.01, 18.75], [-9.94, 1.97, 18.75], [-9.98, 2.06, 20.69], [-9.92, 3.91, 20.75], [-11.9, 1.94, 20.75], [-11.96, 3.97, 22.7], [-9.94, 1.86, 22.73], [-9.97, 1.95, 24.63], [-10.06, 3.76, 24.66], [-11.86, 1.79, 24.91], [-7.94, 0.02, 6.92], [-5.97, 1.97, 6.88], [-5.95, 2.07, 8.77], [-5.97, 3.97, 8.78], [-7.96, 1.98, 8.79], [-7.95, 0.01, 10.83], [-5.97, 1.97, 10.82], [-5.96, 2.09, 12.79], [-5.96, 3.95, 12.79], [-7.95, 1.97, 12.79], [-7.95, 0.01, 14.78], [-5.96, 1.97, 14.78], [-5.96, 2.09, 16.76], [-5.96, 3.95, 16.76], [-7.95, 1.97, 16.76], [-7.95, 0.01, 18.75], [-5.96, 1.97, 18.75], [-6.01, 2.1, 20.69], [-5.96, 3.98, 20.74], [-7.91, 1.97, 20.77], [-7.95, 4.02, 22.74], [-5.91, 2.09, 22.78], [-6.05, 2.01, 24.7], [-5.82, 0.2, 24.77], [-7.9, 2.07, 24.7], [-3.97, 0.02, 6.92], [-2.0, 1.97, 6.88], [-1.97, 2.07, 8.77], [-1.99, 3.97, 8.78], [-3.98, 1.98, 8.79], [-3.97, 0.01, 10.83], [-1.99, 1.97, 10.82], [-1.99, 2.09, 12.79], [-1.99, 3.95, 12.79], [-3.98, 1.97, 12.79], [-3.98, 0.01, 14.78], [-1.99, 1.97, 14.78], [-1.99, 2.09, 16.76], [-1.99, 3.95, 16.76], [-3.98, 1.97, 16.76], [-3.98, 0.01, 18.75], [-1.99, 1.97, 18.75], [-2.03, 2.11, 20.69], [-1.97, 3.97, 20.73], [-3.95, 2.0, 20.74], [-4.0, 0.07, 22.68], [-1.98, 2.06, 22.72], [-2.0, 2.26, 24.62], [-2.07, 0.05, 24.6], [-3.87, 2.14, 24.92], [-15.9, 0.02, 6.92], [-13.92, 1.97, 6.88], [-13.9, 2.07, 8.77], [-13.92, 3.97, 8.78], [-0.01, 1.98, 8.79], [-15.9, 0.01, 10.83], [-13.92, 1.97, 10.82], [-13.92, 2.09, 12.79], [-13.92, 3.95, 12.79], [0.0, 1.97, 12.79], [0.0, 0.01, 14.78], [-13.92, 1.97, 14.78], [-13.92, 2.09, 16.76], [-13.92, 3.95, 16.76], [0.0, 1.97, 16.76], [0.0, 0.01, 18.75], [-13.92, 1.97, 18.75], [-13.96, 2.06, 20.69], [-13.91, 3.92, 20.75], [-15.86, 1.96, 20.76], [-0.0, 0.01, 22.73], [-13.88, 1.88, 22.79], [-14.0, 1.97, 24.71], [-13.79, 3.76, 24.78], [-15.88, 1.87, 24.74], [-1.36, 1.02, 46.88], [-0.05, 3.03, 46.78], [-13.81, 1.01, 46.45], [-3.71, 1.01, 46.35], [-2.57, 3.03, 45.41], [-15.59, 3.04, 44.28], [-14.3, 1.02, 43.54], [-12.11, 3.04, 43.3], [-1.97, 3.04, 43.03], [-0.69, 1.02, 42.36], [-13.87, 1.01, 41.07], [-12.61, 3.03, 40.35], [-2.47, 3.04, 40.12], [-0.29, 1.02, 39.89], [-14.93, 3.04, 39.17], [-12.21, 3.03, 37.88], [-2.99, 3.03, 37.16], [-0.81, 1.02, 36.93], [-14.54, 3.04, 36.7], [-13.27, 1.02, 35.98], [-2.6, 3.03, 34.69], [-1.33, 1.01, 33.97], [-15.05, 3.04, 33.74], [-12.87, 1.02, 33.51], [-3.66, 1.02, 32.79], [-0.93, 1.01, 31.5], [-15.53, 3.09, 30.83], [-13.35, 1.1, 30.48], [-3.26, 0.94, 30.37], [-2.04, 2.94, 29.71], [-15.08, 3.27, 28.38], [-13.84, 1.39, 27.55], [-3.92, 0.24, 26.28], [-1.56, 3.0, 27.35], [-0.27, 1.04, 26.81], [-9.31, 3.04, 46.88], [-8.0, 1.02, 46.78], [-5.86, 3.03, 46.45], [-11.66, 3.03, 46.35], [-10.52, 1.02, 45.41], [-7.64, 1.02, 44.28], [-6.35, 3.04, 43.54], [-4.16, 1.02, 43.3], [-9.92, 1.02, 43.03], [-8.64, 3.04, 42.36], [-5.92, 3.03, 41.07], [-4.66, 1.01, 40.35], [-10.43, 1.02, 40.12], [-8.25, 3.04, 39.89], [-6.98, 1.02, 39.17], [-4.26, 1.01, 37.88], [-10.95, 1.01, 37.16], [-8.76, 3.04, 36.93], [-6.58, 1.02, 36.7], [-5.32, 3.04, 35.98], [-10.55, 1.01, 34.69], [-9.28, 3.03, 33.97], [-7.1, 1.02, 33.74], [-4.92, 3.04, 33.51], [-11.61, 3.04, 32.79], [-8.89, 3.03, 31.5], [-7.59, 0.96, 30.83], [-5.39, 2.95, 30.49], [-11.21, 3.11, 30.36], [-10.0, 1.11, 29.68], [-7.11, 0.78, 28.4], [-5.88, 2.64, 27.55], [-11.91, 3.75, 26.3], [-9.52, 1.07, 27.3], [-8.21, 3.03, 26.88]], "relaxed_positions_A": [[-11.92, 0.02, 6.92], [-9.95, 1.97, 6.88], [-9.92, 2.07, 8.77], [-9.94, 3.97, 8.78], [-11.94, 1.98, 8.79], [-11.92, 0.01, 10.83], [-9.94, 1.97, 10.82], [-9.94, 2.09, 12.79], [-9.94, 3.95, 12.79], [-11.93, 1.97, 12.79], [-11.93, 0.01, 14.78], [-9.94, 1.97, 14.78], [-9.94, 2.09, 16.76], [-9.94, 3.95, 16.76], [-11.93, 1.97, 16.76], [-11.93, 0.01, 18.75], [-9.94, 1.97, 18.75], [-9.93, 2.06, 20.71], [-9.93, 3.91, 20.75], [-11.93, 1.94, 20.75], [-11.96, 3.96, 22.71], [-9.95, 1.84, 22.73], [-9.99, 1.93, 24.64], [-10.06, 3.76, 24.66], [-11.87, 1.78, 24.89], [-7.94, 0.02, 6.92], [-5.97, 1.97, 6.88], [-5.95, 2.07, 8.77], [-5.97, 3.97, 8.78], [-7.96, 1.98, 8.79], [-7.95, 0.01, 10.83], [-5.97, 1.97, 10.82], [-5.96, 2.09, 12.79], [-5.96, 3.95, 12.79], [-7.95, 1.97, 12.79], [-7.95, 0.01, 14.78], [-5.96, 1.97, 14.78], [-5.96, 2.09, 16.76], [-5.96, 3.95, 16.76], [-7.95, 1.97, 16.76], [-7.95, 0.01, 18.75], [-5.96, 1.97, 18.75], [-5.97, 2.12, 20.72], [-5.98, 3.98, 20.74], [-7.95, 1.97, 20.76], [-7.94, 4.03, 22.76], [-5.92, 2.1, 22.77], [-6.06, 2.02, 24.73], [-5.82, 0.21, 24.78], [-7.9, 2.08, 24.7], [-3.97, 0.02, 6.92], [-2.0, 1.97, 6.88], [-1.97, 2.07, 8.77], [-1.99, 3.97, 8.78], [-3.98, 1.98, 8.79], [-3.97, 0.01, 10.83], [-1.99, 1.97, 10.82], [-1.99, 2.09, 12.79], [-1.99, 3.95, 12.79], [-3.98, 1.97, 12.79], [-3.98, 0.01, 14.78], [-1.99, 1.97, 14.78], [-1.99, 2.09, 16.76], [-1.99, 3.95, 16.76], [-3.98, 1.97, 16.76], [-3.98, 0.01, 18.75], [-1.99, 1.97, 18.75], [-1.99, 2.12, 20.71], [-1.98, 3.98, 20.73], [-3.98, 2.0, 20.74], [-4.0, 0.09, 22.7], [-1.98, 2.07, 22.72], [-2.01, 2.28, 24.63], [-2.07, 0.08, 24.6], [-3.88, 2.14, 24.88], [-15.9, 0.02, 6.92], [-13.92, 1.97, 6.88], [-13.9, 2.07, 8.77], [-13.92, 3.97, 8.78], [-0.01, 1.98, 8.79], [-15.9, 0.01, 10.83], [-13.92, 1.97, 10.82], [-13.92, 2.09, 12.79], [-13.92, 3.95, 12.79], [0.0, 1.97, 12.79], [0.0, 0.01, 14.78], [-13.92, 1.97, 14.78], [-13.92, 2.09, 16.76], [-13.92, 3.95, 16.76], [0.0, 1.97, 16.76], [0.0, 0.01, 18.75], [-13.92, 1.97, 18.75], [-13.92, 2.06, 20.72], [-13.92, 3.92, 20.75], [-15.9, 1.97, 20.75], [0.0, 0.02, 22.74], [-13.89, 1.87, 22.77], [-14.01, 1.96, 24.73], [-13.79, 3.76, 24.78], [-15.88, 1.88, 24.73], [-1.38, 1.0, 46.89], [-0.07, 3.02, 46.79], [-13.84, 1.0, 46.46], [-3.73, 1.0, 46.36], [-2.59, 3.02, 45.42], [-15.61, 3.02, 44.29], [-14.32, 1.0, 43.55], [-12.13, 3.02, 43.31], [-1.99, 3.02, 43.04], [-0.71, 1.01, 42.37], [-13.9, 1.0, 41.07], [-12.63, 3.02, 40.36], [-2.5, 3.02, 40.13], [-0.31, 1.01, 39.9], [-14.96, 3.02, 39.18], [-12.23, 3.02, 37.88], [-3.01, 3.02, 37.17], [-0.83, 1.0, 36.94], [-14.56, 3.03, 36.71], [-13.29, 1.01, 35.99], [-2.62, 3.02, 34.69], [-1.35, 1.0, 33.98], [-15.08, 3.02, 33.75], [-12.89, 1.01, 33.52], [-3.68, 1.01, 32.8], [-0.96, 1.0, 31.5], [-15.56, 3.08, 30.81], [-13.36, 1.1, 30.52], [-3.28, 0.91, 30.36], [-2.06, 2.91, 29.74], [-15.09, 3.26, 28.38], [-13.89, 1.37, 27.52], [-3.91, 0.3, 26.34], [-1.61, 2.88, 27.35], [-0.32, 0.92, 26.78], [-9.33, 3.02, 46.89], [-8.02, 1.0, 46.79], [-5.88, 3.02, 46.46], [-11.68, 3.02, 46.36], [-10.54, 1.0, 45.42], [-7.66, 1.0, 44.29], [-6.37, 3.02, 43.55], [-4.18, 1.0, 43.31], [-9.95, 1.0, 43.04], [-8.67, 3.02, 42.37], [-5.94, 3.02, 41.07], [-4.68, 1.0, 40.36], [-10.45, 1.0, 40.13], [-8.27, 3.03, 39.9], [-7.0, 1.01, 39.18], [-4.28, 1.0, 37.88], [-10.97, 1.0, 37.17], [-8.79, 3.02, 36.94], [-6.6, 1.01, 36.71], [-5.34, 3.02, 35.99], [-10.57, 1.0, 34.69], [-9.3, 3.02, 33.98], [-7.12, 1.0, 33.75], [-4.94, 3.03, 33.52], [-11.63, 3.02, 32.8], [-8.91, 3.02, 31.5], [-7.62, 0.94, 30.8], [-5.41, 2.92, 30.52], [-11.23, 3.11, 30.35], [-10.03, 1.11, 29.7], [-7.11, 0.77, 28.38], [-5.93, 2.66, 27.51], [-11.9, 3.72, 26.34], [-9.56, 1.16, 27.3], [-8.26, 3.12, 26.82]], "largest_force_eV_per_A": 0.044}, "notes_on_the_results": {"warnings": ["The slab of BaTiO₃ carries a field, by which its levels are put 0.18 eV lower at the interface than in its middle. The values are less sure for that.", "In r²SCAN's narrower gaps the two crystals' bands overlap, so charge that passes between them may make the offsets too small.", "The joined cell has rearranged, moving an atom of Ca in CaZn₂As₂ by 1.3 Å, and another search could end elsewhere."]}, "run_times": ["structure search with the learned potential PET-MAD and D3 (170 atoms): 500 s on 16 vCPUs (AMD EPYC).", "r²SCAN+rVV10 potentials and edges of a bulk crystal in our DFT code, 2 runs (5 atoms): 7 to 8 s each on 16 vCPUs (Intel Xeon).", "HSE06 band edges of a bulk crystal in our DFT code, 2 runs (5 atoms): 12 to 14 s each on 16 vCPUs (Intel Xeon).", "r²SCAN+rVV10 relaxation of a slab in our DFT code, 5 runs (70 to 170 atoms): 104 to 2,294 s each on 16 vCPUs (Intel Xeon).", "r²SCAN+rVV10 single point of a slab in our DFT code, 5 runs (70 to 170 atoms): 53 to 397 s each on 16 vCPUs (AMD EPYC, Intel Xeon)."]}